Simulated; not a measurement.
{"formula": "LaPdPtSi2", "space_group": "P4/nmm", "property": "plasma frequency and Fermi velocity", "method": {"name": "r²SCAN", "program": "The DFT code and BoltzTraP2 26.3.1", "known_error": "In our tests on 28 metals, its plasma frequencies missed the measured ones by 13% in the median and were mostly too high, most of all in the magnets Fe and FeSn, at 1.7 and 2.6 times the measured."}, "notes": ["BoltzTraP2 interpolated the bands from 288 irreducible k-points. The sums over the Fermi surface are at 300 K, without spin–orbit coupling. The plasma frequency is Drude's, unscreened. All electrons are taken to have one mean free path λ, which isn't calculated. Correlations that make electrons heavier are left out."], "structure": {"origin_choice": 2, "cell": {"a": 4.313, "c": 9.849}, "sites": [["La", "2c", 0.25, 0.25, 0.2551], ["Pd", "2a", 0.75, 0.25, 0], ["Pt", "2c", 0.25, 0.25, 0.6192], ["Si", "2b", 0.75, 0.25, 0.5], ["Si", "2c", 0.25, 0.25, 0.8708]], "relaxed_in": "r²SCAN", "starting_structure": "a guess, made by putting other elements into another crystal's structure, and relaxing or resizing it with learned potentials"}, "values": {"plasma_frequency_eV": 4.47, "rms_fermi_velocity_1e5_m_per_s": 5.47, "resistivity_times_mean_free_path_1e-16_ohm_m2": 14.2, "lowest_plasma_frequency_eV": 2.44, "highest_plasma_frequency_eV": 5.19, "resistivity_times_mean_free_path_along_best_axis_1e-16_ohm_m2": 10.7, "resistivity_times_mean_free_path_along_worst_axis_1e-16_ohm_m2": 40.4}, "ground_state": {"method": "r²SCAN", "program": "dft", "energy_above_hull_meV_per_atom": 0, "magnetic_order": "none"}, "notes_on_the_results": {"notes": ["The plasma frequency is 5.19 eV in the ab plane and 2.44 along c, with a root mean square of 4.47. On their own k-mesh, these sums have 0.47 states per eV and atom at the Fermi level.", "The resistivity times λ is 10.7 × 10⁻¹⁶ Ω m² in the ab plane and 40.4 along c, with a harmonic mean of 14.2."]}, "run_times": {"this_property": ["r²SCAN single point with band energies (10 atoms, 256 k-points, bands at 50 k-points): 20 s on 4 vCPUs (AMD EPYC).", "r²SCAN single point with band energies, 4 runs (10 atoms, 256 k-points): from 9 s (bands at 288 k-points) to 16 s (bands at 320 k-points) on 16 vCPUs, summing to 51 s.", "BoltzTraP2, band interpolation and Boltzmann transport, 3 runs (10 atoms): from 4 s (6 bands, 50 irreducible k-points) to 8 s (7 bands, 288 irreducible k-points) on 4 vCPUs (Intel Xeon), summing to 17 s.", "Together these used 16 vCPU-minutes."]}}